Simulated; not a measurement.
{"reaction": "Ru(chd)(CO)2 + Si(OOH)(OSiH3)3 → RuH(OOSi(OSiH3)3)(chd)(CO)2", "site": "Si(OOH)(OSiH3)3 stands for a hydroperoxide. The surface is silica.", "fragment": "Ru(chd)(CO)2 is a fragment of the precursor Ru(chd)(CO)3, and the cost of making it is left out.", "what": "Oxidative addition. It breaks H–O, and makes Ru–H and Ru–O.", "abbreviations": {"chd": "1,3-cyclohexadiene, C6H8"}, "about": "In area-selective deposition, unwanted growth often starts at a few sites or flaws of the surface that should stay bare. This is one first reaction at such a site, of a precursor, a fragment of one, an inhibitor, a co-reactant or a by-product. The second reactant is a small molecule that stands for one site of a surface, and its other groups only cap the bonds that would go on into the solid. It's free in the gas, so it lacks the solid's stiffness, crowding and neighbouring sites, and a cap that bends round and binds can set a value or a trend. Each molecule is taken as a monomer, though some dimerise, as many of Al's do. The entropies and rates are those of two free molecules, so they don't give a chance of sticking to a surface. The reaction was listed by rule, so the same pair may react faster in another way, and its molecules may never have been made. A complex may be held by a cap, and needn't be the lowest. Formulas show which atoms were joined at the start, and no multiple bonds.", "method": {"program": "PySCF 2.15.1, in Gaussian basis sets with density fitting. Elements beyond Kr have scalar-relativistic core potentials, and lighter ones no relativity.", "search": "The learned potential OrbMol-v2 searched each molecule's shapes, conformers and spins. It sought the path from random guesses with the bonds half made, and by drawing the free molecules together, and followed each saddle down on both sides. Isomers of one complex are taken to interconvert freely.", "structures": "The lowest few forms of each molecule and the lowest path's saddles were relaxed in ωB97X-D3(BJ), in def2-TZVP with def2-SVP on C and H. So were that path's intermediates, and the reactants' complex and the deepest one where the potential binds them by over 34 kJ/mol, in one whole spin. That functional also gave the harmonic vibrations (by finite differences), the dipoles, the Mayer bond orders and the Hirshfeld charges, whose free atoms are spherical, spin-restricted Hartree–Fock ones.", "energies": "Single points on those structures in def2-TZVPD, with no counterpoise correction. ωB97M-V is the main method, and each molecule has the spin that is lowest in it. Open shells are unrestricted, and so is a singlet saddle, pair's complex or molecule with a partly filled d shell, where ωB97X-D3(BJ) finds that lower. Those states were tested for stability only in that functional, from which the others start. The d⁰ molecules of Cr, Ru and Os were tested too, unless a doubt says otherwise, but are taken as open shells only where all four functionals prefer that by 8 kJ/mol or more, since exact exchange favours it. Other singlet molecules are restricted and untested. r²SCAN has no exact exchange, and usually puts barriers too low. Spin–orbit coupling is left out, but for the levels of free O, OH and halogen atoms, which are from separate first-order PBE0 runs in our DFT code.", "thermal_terms": "Ideal gases at 1 bar, of rigid rotors with unscaled harmonic vibrations, each in one conformer. The entropy of modes under about 100 cm⁻¹ is damped by Grimme's formula. All the methods share these terms.", "rates": "Transition-state theory from the free reactants over each saddle, with Eckart's tunnelling. That is in series with their meeting, as hard spheres 5 Å across, and with the products' parting, by detailed balance with such a meeting (or for a single product, with its falling apart at kT/h). They're forward rates, in the limit of high pressure, with any complex in a steady state. An error of 10 kJ/mol changes one eightfold at 300 °C. The shared entropies' error can be tenfold too, and isn't in the spread."}, "known_errors": ["Against measurements on small molecules, ωB97M-V missed three of our five marks. Its reaction enthalpies are off by 7 kJ/mol on average (8%) in 27 cases with no transition metal, which passed, and by 20 (24%) in 14 with one, which missed. Its 16 rates of abstraction are off threefold on average, which passed. Its 12 other rates are off twentyfold, and their changes between like cases by 106%, which missed. The worst are its only two of transition metals: Ti(NMe2)4 with NH3 is ten million times too slow, for no known reason, and Fe(CO)4 with H2, which changes spin, 20,000 times too fast. Its 20 activation energies are off by 7 kJ/mol (42%), which missed. In that order CCSD(T), which lacks that Ti case, is off by 6%, 16%, elevenfold, eightfold and 21%. Four more cases have no calculated rate. Nearly all the rates are of silanes and germanes, and none is of Mo, W, Ru, Rh or Ir, nor of an exchange between centres, a silylation, an addition to an oxo or a transfer of O.", "In 47 random cases with a rate, most of them small, a separate search from other random starts gave one over ten times higher in 1 (2%), by 300,000 times, and over ten times lower in 2.", "DFT refines only the potential's lowest saddle for a stage, unless that fails. ", "No site's model was checked against a measurement on a surface. So a small difference between two sites may be chance."], "molecules": {"Ru(chd)(CO)2": {"spin": "singlet", "charges_e": ["Ru +0.30"], "dipole_D": 2.56, "symmetry_number": 1}, "Si(OOH)(OSiH3)3": {"spin": "singlet", "reacting_bonds": ["H–O 0.97 Å, order 0.96"], "dipole_D": 1.13, "symmetry_number": 1}, "RuH(OOSi(OSiH3)3)(chd)(CO)2": {"spin": "singlet", "reacting_bonds": ["Ru–H 1.56 Å, order 0.90", "Ru–O 2.08 Å, order 0.41"], "charges_e": ["Ru +0.32"], "dipole_D": 6.01, "symmetry_number": 1}}, "the_parted_bond_in_the_product": "H–O 2.46 Å, order 0.00", "paths": [{"whole_spin": "singlet", "tries": 336, "path": "The lowest found. A lower one may exist.", "stages": [{"saddle_between": "the reactants' complex and the product, by descents on the potential, whose saddle is like this one", "imaginary_mode_cm-1": "1192i", "parting": ["H–O 1.45 Å, order 0.24"], "forming": ["Ru–H 1.61 Å, order 0.59", "Ru–O 2.18 Å, order 0.38"], "charge_on_the_first_reactants_atoms_e": 0.29, "structure_Å": "Ru 0.00 0.00 0.00; C 1.01 0.51 1.80; H 1.80 -0.12 2.19; C -0.37 0.27 2.11; H -0.68 -0.59 2.71; C -1.30 1.10 1.43; H -2.35 0.79 1.47; C -1.04 2.59 1.27; H -1.69 2.98 0.48; H -1.35 3.10 2.20; C 0.44 2.86 0.97; H 0.90 3.48 1.76; H 0.55 3.44 0.03; C 1.22 1.56 0.84; H 2.24 1.67 0.47; C 1.45 -0.81 -0.93; O 2.37 -1.25 -1.46; C -0.64 1.12 -1.52; O -1.00 1.78 -2.37; O -1.31 -1.69 -0.42; H -0.15 -1.55 0.44; O -2.42 -1.72 0.52; Si -3.67 -1.31 -0.48; O -3.67 -2.19 -1.84; Si -2.48 -2.54 -2.94; H -3.18 -2.90 -4.20; H -1.63 -1.35 -3.20; H -1.65 -3.68 -2.50; O -5.02 -1.58 0.35; Si -5.93 -2.89 0.76; H -7.19 -2.87 -0.01; H -6.23 -2.82 2.21; H -5.18 -4.14 0.47; O -3.58 0.27 -0.86; Si -4.34 1.25 -1.94; H -5.81 1.10 -1.82; H -3.95 2.65 -1.63; H -3.92 0.91 -3.32"}], "lowest_complexes_found": [{"what": "the reactants' complex", "parting": ["H–O 0.97 Å, order 0.96"], "forming": ["Ru–H 4.71 Å, order 0.00", "Ru–O 4.43 Å, order 0.00"], "other_bonds_between_the_two": ["Ru–Si 2.38 Å, order 0.74", "Ru–H 1.64 Å, order 0.57"], "charge_on_the_first_reactants_atoms_e": 0.21}]}], "rates": {"°C": [100, 200, 300, 400], "log10_rate_constant_cm3_per_molecule_and_s": {"ωB97M-V": [-23.5, -22.3, -21.5, -20.9], "PW6B95-D3(BJ)": [-24.7, -23.3, -22.3, -21.6], "PBE0-D3(BJ)": [-24.5, -23.1, -22.2, -21.5], "r²SCAN-D4": [-22.1, -21.2, -20.6, -20.1], "range": [2.6, 2.1, 1.7, 1.5]}, "ωB97M-V_log10_chance_per_collision": [-13.8, -12.7, -11.9, -11.4], "ωB97M-V_limited_at_300_°C_by": "a saddle", "ωB97M-V_tunnelling_factor_at_the_highest_saddle": [2.7, 1.8, 1.5, 1.3]}, "doubts": ["Some of these results are doubtful; see the notes after them."], "notes_on_the_results": {"doubts": ["In ωB97X-D3(BJ) RuH(OOSi(OSiH3)3)(chd)(CO)2 has a singlet form at least 34 kJ/mol lower, in which one Si–H bond has parted, so it may not last."]}, "run_times": ["search over shapes, conformers and spins, with the learned potential OrbMol-v2, 2 runs (19 atoms): 74 to 123 s each on 4 vCPUs (AMD EPYC).", "ωB97X-D3(BJ) relaxations and vibrations, and single points in four functionals, in PySCF (19 atoms): 1,998 s on 8 vCPUs (AMD EPYC).", "ωB97X-D3(BJ) relaxations and vibrations, and single points in four functionals, in PySCF (19 atoms): 965 s on 16 vCPUs (AMD EPYC).", "search over shapes, conformers and spins, with the learned potential OrbMol-v2 (38 atoms): 298 s on 16 vCPUs (Intel Xeon).", "ωB97X-D3(BJ) relaxations and vibrations, and single points in four functionals, in PySCF, 2 runs (38 atoms): 17,108 to 22,139 s each on 32 vCPUs (AMD EPYC).", "search for a reaction's path, with the learned potential OrbMol-v2, 3 runs (38 atoms): 2,920 to 3,173 s each on 16 vCPUs (AMD EPYC).", "ωB97X-D3(BJ) saddle search and vibrations, and single points in four functionals, in PySCF (38 atoms): 10,039 s on 32 vCPUs (AMD EPYC).", "ωB97X-D3(BJ) relaxation of a complex, its vibrations, and single points in four functionals, in PySCF (38 atoms): 14,533 s on 32 vCPUs (AMD EPYC)."]}